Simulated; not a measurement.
{"property": "cleavage with guests", "host": "RuAl", "host_structure": "B2", "plane": "(1 1 0)", "guest": "Co on Ru sites", "coverage": "1.99 per nm², which is 1 in 4 of the plane's own cells", "series": ["The cleavage of B2 RuAl on (1 1 0), with guests on Ru sites, 1 in 4 cells", "The cleavage of B2 RuAl on (1 1 0), with Co on Ru sites"], "definition": "The guests lie in an ordered sheet at the cut. The work of separation is the energy to part the crystal at a cut, per unit area, and so is the sum of the two new faces' energies. The rigid one moves the two sides apart with no atom relaxed, and the traction is its slope with the opening. The relaxed work's change for each guest is the guest's energy on the new face less that in the crystal, which is the segregation energy in Rice and Wang's theory of embrittlement. A negative one weakens the crystal. The number of guests is fixed, as in a fast fracture, and every cell is neutral. The relaxed work takes them from their lowest form in the crystal to their lowest on a face, and the rigid one parts the crystal as it has relaxed around them. The rigid values are those of one cut. The cut one layer further along, or one that leaves the guests on the other half, can be weaker. Other defects of the same atoms in the crystal, such as an interstitial guest beside a vacancy, weren't searched, and may be lower. The z axis is the plane's normal, so a slab's upper face is (1 1 0).", "method": "r²SCAN in VASP 6.6.1 (a patched build), on 56 sites that are 14.8 Å thick, in a cell of 7.30 × 7.30 Å at 71°, with about 12.5 Å of vacuum once they're apart. The learned potential PET-MAD ranked the plane's cuts, of which r²SCAN's lowest was taken, and searched the clean faces for a reconstruction in this cell. It then relaxed the guest from the faces' outermost Ru sites, and from each sort of Ru site in the crystal, in 22 relaxations. r²SCAN relaxed the lowest forms, and every value and structure here is DFT's. In the crystal the plane's lattice and the cell's lean were held, and its height relaxed on the coarser mesh, so the traction at no opening isn't quite zero. The guest started from 6 and 2 μB, which VASP spreads over all its valence electrons, so that its d shell gets under half. In the guest's relaxations, the host's own atoms were given moments only on a face whose clean form has some. Proposed forms in which a layer peels off were left out, since in a metastable crystal they begin another phase. So were clean faces on which the search's heat or hard shakes had put an atom on another element's site, or sunk one metal below another, which takes diffusion. The slab's middle, with 8 of its atoms, was held as in the crystal. The rest was relaxed on 12 k-points, and the energy is on 32 k-points, with Methfessel–Paxton smearing of 0.2 eV and, where its faces differ, a dipole correction. A relaxation had that only if the slab has a gap and its two vacuum levels differ by over 1 eV. The closed cell has the same points in the plane, and its cut was opened by lengthening its third vector, with fewer points along that as it opens, which can move the curve's tail by up to 3% of the work. All values are from plane waves to 600 eV and the PAW datasets Ru_sv_GW, Al and Co_sv_GW. Stresses were corrected for the basis's Pulay stress. Moments, parallel on each face, were tried on any d elements among the atoms that lose bonds. A magnetic state is given if it's over 4 meV lower, so where moments are just setting in, a traction can be too high by a few per cent of the peak. PBEsol, RPBE and r²SCAN+rVV10 repeated the key energies, and the traction at r²SCAN's peak, as single points on its structures, strained to their own lattices, but for r²SCAN+rVV10, which is on r²SCAN's. The other functionals had the starting moments of r²SCAN's magnetic states, and tried no others. Bader's charges are from critic2. Neighbours are listed out to 3.15 Å, or to 1.22 times the nearest one's distance if that is more, and gaps are those on the k-mesh. There is no spin–orbit coupling, zero-point motion or temperature.", "known_errors": "Values of this sort haven't been checked against measurements. In a few tests, a finer k-mesh, a thicker slab or single points in a second code, our DFT code, moved a guest's change in the relaxed work by about 0.01 eV, or under 1% of its cell's work. A harder search of 9 random cases moved none by over 0.01 eV. Those forms are included, but a face, or a guest on a site, may have a lower one too. The changes in the rigid work and the traction depend far more on the guest's form, and on how it lies to the cut: with N in AlN, two equally low forms give the first as 0.0 and −1.0 eV. ", "doubts": ["Some of these results are doubtful; see the notes after them."], "agreement_on_that_change": "The methods disagree on the sign. They span 0.22 eV, or 244% of their mean size.", "change_in_the_rigid_work_eV_per_guest": {"r2SCAN": -0.05, "PBEsol": 0.09, "RPBE": 0.07, "r2SCAN+rVV10": -0.08}, "change_in_the_peak_traction_percent": {"r2SCAN": -2.5, "PBEsol": 0.3, "RPBE": 0.2, "r2SCAN+rVV10": -2.4}, "agreement_on_the_traction's_change": "A method is within 1.5 percentage points of zero, so the sign is unsure. The methods span 2.8 percentage points, or 207% of their mean size.", "peak_traction_GPa": {"with_guests": {"r2SCAN": 34.5, "PBEsol": 35.0, "RPBE": 30.1, "r2SCAN+rVV10": 35.8}, "clean": {"r2SCAN": 35.3, "PBEsol": 34.9, "RPBE": 30.1, "r2SCAN+rVV10": 36.6}}, "cut": {"bonds_broken_in_the_cell": "16 Ru–Al of 2.58 Å, 8 Ru–Ru of 2.98 Å, 8 Al–Al of 2.98 Å", "outermost_atoms": "4 Ru + 4 Al on both faces", "gap_between_its_atomic_planes_ang": 2.11}, "perfect_crystal_r2SCAN": {"space_group": "Pm-3m (221)", "conventional_cell_to_which_the_indices_refer": {"a_ang": 2.981}, "atoms": [{"element": "Ru", "neighbours_ang": "8 Al at 2.582, 6 Ru at 2.981", "bader_charge_e": -2.05}, {"element": "Al", "neighbours_ang": "8 Ru at 2.582, 6 Al at 2.981", "bader_charge_e": 2.05}]}, "guest_in_the_crystal_r2SCAN": {"distance_from_the_cut's_middle_ang": 1.04, "neighbours_ang": "4 Al at 2.553, 4 Al at 2.564, 4 Ru at 2.951, 2 Ru at 2.969", "bader_charge_e": -1.16, "moment_muB": 0.58, "expansion_along_the_normal_ang": -0.03, "starts_on_the_coarser_mesh": [{"start": "one of the search's, from 6 μB on the guest", "ended": "as the one given"}, {"start": "one of the search's, from 2 μB on the guest", "energy_eV": 0.0}], "structure": {"cell_ang": [[5.962, -4.216, 0.0], [5.962, 4.216, 0.0], [0.0, -2.108, 14.721]], "atoms_ang": ["Ru 0.000 2.089 1.033", "Al -1.481 0.000 1.028", "Ru 0.000 4.215 3.154", "Al -1.489 2.110 3.145", "Ru 0.000 6.325 5.254", "Al -1.490 4.217 5.257", "Ru 0.000 8.430 7.364", "Al -1.490 6.323 7.361", "Ru 0.000 10.540 9.464", "Al -1.489 8.433 9.473", "Ru 0.000 12.666 11.585", "Al -1.486 10.540 11.571", "Al -1.480 12.661 13.670", "Ru 2.981 2.108 1.041", "Al 1.481 0.000 1.028", "Ru 2.985 4.216 3.148", "Al 1.489 2.110 3.145", "Ru 2.981 6.324 5.253", "Al 1.490 4.217 5.257", "Ru 2.981 8.431 7.365", "Al 1.490 6.323 7.361", "Ru 2.985 10.539 9.470", "Al 1.489 8.433 9.473", "Ru 2.981 12.647 11.576", "Al 1.486 10.540 11.571", "Ru 2.969 14.755 13.669", "Al 1.480 12.661 13.670", "Ru 5.962 2.126 1.033", "Al 4.476 0.000 1.047", "Ru 5.962 4.216 3.146", "Al 4.473 2.106 3.145", "Ru 5.962 6.324 5.253", "Al 4.472 4.216 5.257", "Ru 5.962 8.431 7.365", "Al 4.471 6.323 7.361", "Ru 5.962 10.539 9.472", "Al 4.473 8.429 9.473", "Ru 5.962 12.629 11.585", "Al 4.481 10.540 11.590", "Ru 5.962 14.755 13.669", "Al 4.482 12.633 13.669", "Ru 8.943 2.108 1.041", "Al 7.448 0.000 1.047", "Ru 8.939 4.216 3.148", "Al 7.451 2.106 3.145", "Ru 8.943 6.324 5.253", "Al 7.452 4.216 5.257", "Ru 8.943 8.431 7.365", "Al 7.452 6.323 7.361", "Ru 8.939 10.539 9.470", "Al 7.451 8.429 9.473", "Ru 8.943 12.647 11.576", "Al 7.442 10.540 11.590", "Ru 8.955 14.755 13.669", "Al 7.441 12.633 13.669", "Co 0.000 14.755 13.669"]}}, "guest_on_a_face_r2SCAN": {"face": "upper", "height_over_the_host's_outermost_atom_ang": -0.18, "neighbours_ang": "2 Al at 2.514, 4 Al at 2.669, 2 Ru at 2.817, 2 Ru at 2.858", "bader_charge_e": -0.53, "moment_muB": 1.76, "work_function_eV": {"upper_face": 4.7, "lower_face": 4.79}, "moment_muB_per_cell": 3.33, "starts_on_the_coarser_mesh": [{"start": "one of the search's, from 6 μB on the guest", "ended": "as the one given"}, {"start": "one of the search's, from 2 μB on the guest", "energy_eV": 0.23, "face": "upper", "height_over_the_host's_outermost_atom_ang": -0.14, "neighbours_ang": "2 Al at 2.477, 4 Al at 2.564, 2 Ru at 2.884, 2 Ru at 2.965", "moment_muB": 0.03}], "structure": {"cell_ang": [[5.962, -4.216, 0.0], [5.962, 4.216, 0.0], [0.0, 0.0, 25.1]], "atoms_ang": ["Ru 0.000 2.107 6.254", "Al -1.490 0.000 6.296", "Ru 0.000 4.215 8.374", "Al -1.490 2.107 8.351", "Ru 0.000 6.323 10.457", "Al -1.489 4.216 10.467", "Ru 0.000 8.431 12.574", "Al -1.490 6.323 12.574", "Ru 0.000 10.539 14.701", "Al -1.479 8.428 14.689", "Ru 0.000 12.678 16.832", "Al -1.493 10.539 16.821", "Al -1.533 12.574 18.859", "Ru 2.982 2.107 6.254", "Al 1.491 0.000 6.296", "Ru 2.981 4.215 8.375", "Al 1.491 2.107 8.351", "Ru 2.982 6.323 10.458", "Al 1.490 4.216 10.467", "Ru 2.981 8.431 12.574", "Al 1.491 6.323 12.574", "Ru 2.965 10.539 14.674", "Al 1.480 8.428 14.689", "Ru 2.981 12.647 16.759", "Al 1.493 10.539 16.821", "Ru 2.854 14.755 18.892", "Al 1.534 12.574 18.859", "Ru 5.962 2.107 6.250", "Al 4.472 -0.001 6.296", "Ru 5.962 4.216 8.374", "Al 4.474 2.107 8.352", "Ru 5.962 6.323 10.456", "Al 4.473 4.214 10.467", "Ru 5.962 8.431 12.574", "Al 4.472 6.323 12.574", "Ru 5.962 10.539 14.683", "Al 4.483 8.434 14.689", "Ru 5.962 12.616 16.832", "Al 4.438 10.539 16.735", "Ru 5.962 14.755 18.919", "Al 4.429 12.720 18.859", "Ru 8.942 2.107 6.254", "Al 7.452 -0.001 6.296", "Ru 8.943 4.215 8.375", "Al 7.451 2.107 8.352", "Ru 8.942 6.323 10.458", "Al 7.452 4.214 10.467", "Ru 8.943 8.431 12.574", "Al 7.453 6.323 12.574", "Ru 8.960 10.539 14.674", "Al 7.442 8.434 14.689", "Ru 8.943 12.647 16.759", "Al 7.486 10.539 16.735", "Ru 9.071 14.755 18.892", "Al 7.496 12.720 18.859", "Co 0.000 14.755 18.734"]}}, "clean_slab_r2SCAN": {"work_function_eV": 4.8, "moment_muB_per_cell": 2.61, "largest_move_from_the_crystal's_sites_ang": 0.04}, "rigid_opening_with_guests_r2SCAN": {"columns": ["opening_ang", "energy_J_per_m2", "traction_GPa", "largest_moment_muB"], "rows": ["0 | 0.0 | 0.06 | 0.58", "0.25 | 0.384 | 26.7 | 0.96", "0.45 | 1.007 | 33.8 | 1.25", "0.56 | 1.376 | 34.5 | 1.42", "0.65 | 1.683 | 34.1 | 1.45", "0.9 | 2.484 | 29.6 | 1.49", "1.4 | 3.644 | 17.0 | 1.53", "2.2 | 4.488 | 5.88 | 1.6", "apart | 4.861 | – | 1.54"]}, "rigid_opening_clean_r2SCAN": {"columns": ["opening_ang", "energy_J_per_m2", "traction_GPa", "largest_moment_muB"], "rows": ["0 | 0.0 | 0.04 | –", "0.25 | 0.389 | 27.1 | –", "0.45 | 1.019 | 34.6 | –", "0.53 | 1.299 | 35.3 | –", "0.65 | 1.712 | 34.2 | 0.27", "0.9 | 2.511 | 29.4 | 0.34", "1.4 | 3.653 | 16.9 | 0.35", "2.2 | 4.492 | 5.88 | 0.33", "apart | 4.876 | – | 0.32"]}, "notes_on_the_results": {"doubts": ["From either of two starts, a single point for PBEsol's value kept under half the moments of the state that it repeats, so it may be another magnetic state's.", "From either of two starts, a single point for RPBE's value kept under half the moments of the state that it repeats, so it may be another magnetic state's.", "A trial of moments didn't converge, so a lower magnetic state may have been missed.", "r²SCAN gave the host's atoms at the faces moments of up to 0.33 μB, though the crystal isn't a magnet. It tends to overstate metals' magnetism."]}, "run_times": ["r²SCAN relaxation of the crystal, in VASP (2 atoms): 242 s on 16 vCPUs (AMD EPYC).", "a search of cuts and their faces on the learned potential PET-MAD (14 atoms): 96 s on 16 vCPUs (AMD EPYC).", "r²SCAN relaxation of a slab, in VASP, 2 runs (14 atoms): 678 to 755 s each on 16 vCPUs (AMD EPYC, Intel Xeon).", "r²SCAN relaxation of a slab, from a shake, in VASP (14 atoms): 1,520 s on 16 vCPUs (AMD EPYC).", "a search of faces in a wider cell on the learned potential PET-MAD (56 atoms): 302 s on 16 vCPUs (AMD EPYC).", "r²SCAN relaxation of a slab, in VASP, 5 runs (56 atoms): 4,438 to 18,749 s each on 32 vCPUs (AMD EPYC, Intel Xeon).", "r²SCAN relaxation of a slab, from a shake, in VASP (56 atoms): 13,866 s on 32 vCPUs (AMD EPYC).", "a search of a guest's sites on the learned potential PET-MAD (56 atoms): 68 s on 16 vCPUs (AMD EPYC).", "r²SCAN single point of the closed cell, in VASP, 4 runs (56 atoms): 1,090 to 8,526 s each on 32 vCPUs (AMD EPYC, Intel Xeon).", "r²SCAN single point of a slab, in VASP, 5 runs (56 atoms): 4,129 to 17,059 s each on 32 vCPUs (AMD EPYC, Intel Xeon).", "r²SCAN single point of a partly opened cut, in VASP, 14 runs (56 atoms): 2,620 to 28,826 s each on 32 vCPUs (AMD EPYC, Intel Xeon).", "PBEsol relaxation of the crystal, in VASP (2 atoms): 28 s on 16 vCPUs (AMD EPYC).", "PBEsol single point of the closed cell, in VASP, 3 runs (56 atoms): 920 to 9,274 s each on 32 vCPUs (AMD EPYC, Intel Xeon).", "PBEsol single point of a slab, in VASP, 8 runs (56 atoms): 2,849 to 9,833 s each on 32 vCPUs (AMD EPYC, Intel Xeon).", "PBEsol single point of a partly opened cut, in VASP, 3 runs (56 atoms): 1,486 to 7,328 s each on 32 vCPUs (AMD EPYC).", "RPBE relaxation of the crystal, in VASP (2 atoms): 31 s on 16 vCPUs (AMD EPYC).", "RPBE single point of the closed cell, in VASP, 3 runs (56 atoms): 760 to 9,099 s each on 32 vCPUs (Intel Xeon).", "RPBE single point of a slab, in VASP, 8 runs (56 atoms): 4,161 to 14,417 s each on 32 vCPUs (AMD EPYC, Intel Xeon).", "RPBE single point of a partly opened cut, in VASP, 3 runs (56 atoms): 1,496 to 10,405 s each on 32 vCPUs (AMD EPYC, Intel Xeon).", "r²SCAN+rVV10 single point of the closed cell, in VASP, 3 runs (56 atoms): 1,974 to 6,562 s each on 32 vCPUs (AMD EPYC, Intel Xeon).", "r²SCAN+rVV10 single point of a slab, in VASP, 5 runs (56 atoms): 3,779 to 15,115 s each on 32 vCPUs (AMD EPYC, Intel Xeon).", "r²SCAN+rVV10 single point of a partly opened cut, in VASP, 2 runs (56 atoms): 1,692 to 10,248 s each on 32 vCPUs (AMD EPYC, Intel Xeon).", "r²SCAN relaxation of the crystal with its guest, in VASP, 3 runs (56 atoms): 5,142 to 7,497 s each on 32 vCPUs (Intel Xeon)."]}